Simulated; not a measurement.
{"series": "The size of Ti on a site of Zn in crystals with a gap, at the charge +1", "what_changes": "the host", "about": "These values are gathered from the members' own records, and the series may have further members that aren't given here. A pair of members is compared in the methods that have both. The methods disagree on it if two put it in opposite orders, each by more than any stated margin, and it's otherwise too close to tell if one is within that margin. Signs are counted likewise. A percentage is null where the mean size is within the margin. Agreement between methods doesn't show that they're right.", "quantities": [{"quantity": "the relaxation volume with the Fermi level tied to the conduction band's edge, in Å³", "methods_and_checks": ["Plane-wave PAW DFT, from supercells' stresses, with each method on its own lattice. Against measurements, and as a share of their mean size, HSE06 missed the volumes of 12 dopants in Si, Ge, GaAs and diamond by 20% on average, the pressure shifts of 16 levels in Si, Ge, GaAs and InP by 19%, and the traceless dipoles of 6 defects in Si and diamond by 26%, with every clear sign right. Most of those levels' shifts are largely the band's own. No other host was checked, and so no oxide or nitride."], "members": [{"member": "zinc-blende ZnS", "HSE06": 18.4, "DD-r²SCAN": 18.6, "r²SCAN": 18.1}, {"member": "zinc-blende ZnSe", "HSE06": 20.8, "DD-r²SCAN": 20.9, "r²SCAN": 20.2}, {"member": "zinc-blende ZnTe", "HSE06": 30.0, "DD-r²SCAN": 29.9, "r²SCAN": 28.9}], "agreement": {"margin": 0.7, "all methods": {"on_each_member's_sign": {"agree": 3, "disagree": 0}, "on_each_pair's_order": {"agree": 3, "disagree": 0}}, "DD-r²SCAN against HSE06": {"on_each_member's_sign": {"agree": 3, "disagree": 0}, "on_each_pair's_order": {"agree": 3, "disagree": 0}, "mean_difference": 0.0667, "mean_absolute_difference_as_percent_of_the_mean_size": 0.6, "mean_absolute_difference_in_changes_between_members_as_percent_of_their_mean_size": 2.6}, "r²SCAN against HSE06": {"on_each_member's_sign": {"agree": 3, "disagree": 0}, "on_each_pair's_order": {"agree": 3, "disagree": 0}, "mean_difference": -0.667, "mean_absolute_difference_as_percent_of_the_mean_size": 2.9, "mean_absolute_difference_in_changes_between_members_as_percent_of_their_mean_size": 6.9}}}]}